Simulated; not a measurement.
{"formula": "CoRh2Pt6", "space_group": "Fmmm", "property": "magnetocrystalline anisotropy and orbital moments", "method": {"name": "r²SCAN with spin–orbit coupling, in the projected form, by second variation, summed by tetrahedra", "program": "dft", "known_error": "On 20 ferromagnetic metals in our tests, given their measured structures and orders, it had the measured easy direction for 16 and the anisotropy constant within a factor of two for 10, but another order can reverse its sign. r²SCAN has no unique form for spins that can tilt. On 60 random magnets with small cells, in the DFT code but with smearing, older PAW data and coarser k-meshes, the spin–orbit part in its multicollinear form, which we trust less, differed from the projected form's by a median of 21%, and had the other sign for 6. In the projected form, second variation came within 10% of self-consistent runs for 56 of the 58 of those that had both."}, "notes": ["The anisotropy field is 2K/M, the magnetic hardness is √(K/μ₀M²), and the bound on the energy product is for a coercivity as large as that field.", "With so heavy an element, second variation can be a third off a self-consistent result.", "The anisotropy is for 0 K, and includes the dipolar energy. We haven't tested the orbital moments against measurements.", "An element's sites are numbered as they come in the structure.", "The remaining notes are on the crystal's structure and ground state.", "The magnetic orders were compared without spin–orbit coupling, which is strong on Rh, and can change which is lowest.", "r²SCAN can give a metal moments that are too large, or that the real one lacks, and can choose the wrong order."], "values": {"anisotropy_constant_MJ_per_m3": 1.46, "anisotropy_energy_meV_per_magnetic_atom": 1.2, "easy_axis": "c", "hard_axis": "a", "direction_is_clear_of_the_k_point_error": true, "anisotropy_field_T": 7.8, "magnetic_hardness_parameter": 2.88, "bound_on_the_energy_product_kJ_per_m3": 44, "spin_magnetisation_T": 0.47, "orbital_moments_μB": {"spins along c": {"Co": 0.072, "Rh": 0.057, "Pt1": 0.064, "Pt2": 0.051}, "spins along b": {"Co": 0.041, "Rh": 0.033, "Pt1": 0.062, "Pt2": 0.049}}}, "structure": {"cell": {"a": 3.862, "b": 11.621, "c": 11.717}, "sites": [["Co", "4a", 0, 0, 0], ["Rh", "8h", 0, 0.3331, 0], ["Pt", "8i", 0, 0, 0.3414], ["Pt", "16m", 0, 0.1645, 0.1625]], "relaxed_in": "r²SCAN", "starting_structure": "a guess, made by putting other elements into another crystal's structure, and relaxing or resizing it with learned potentials"}, "ground_state": {"method": "r²SCAN", "program": "dft", "energy_above_hull_meV_per_atom": 0, "magnetic_order": "ferromagnetic"}, "notes_on_the_results": {"notes": ["Spin–orbit coupling is added to the collinear state by second variation. In r²SCAN the spin moments within atomic spheres are Co 2.35, Rh 0.82, Pt1 0.27, Pt2 0.25 μB. The magnetic atoms are taken to be those of Co.", "The easiest direction is c. Spins along b cost 1.20 meV per magnetic atom more, and along a, the hardest, 1.88. The barrier between the first two is K = 1.46 MJ/m³, to within about 0.15 from the k-points and how they are summed.", "In meV per magnetic atom, the energy along b less that along c is made of +1.01 from spin–orbit coupling in second variation with smearing, +0.21 from removing the smearing and −0.03 from the dipolar fields between the atoms (without a sample's shape). Half the change in each element's spin–orbit energy is Co +0.29, Rh −1.23, Pt +2.70. That splits what two elements cause together equally between them, and would add up to the first part if second order were exact. Here the shares add up to +1.76, which is far from it, so they are at best a rough guide to which element causes the anisotropy.", "Orbital moments are means over a site's atoms, projected on orthogonalised (Löwdin) atomic orbitals, in second variation, and positive where parallel to the atom's spin.", "The dipolar part is summed over the spin density of the run without spin–orbit coupling. It leaves out each atom's field on itself, taking an atom to be all the points that lie nearest to it.", "In its projected form, r²SCAN sees the spin density only along the direction that is being tested, so a tilt of the spins away from that direction has no exchange field.", "The finest k-mesh has 10,125 points. The directions' energies are summed on it by tetrahedra, which have no smearing but converge more slowly with the k-mesh. The density, the spin and orbital moments and the elements' shares have a Gaussian smearing of 0.1 eV. The PAW data and the cutoff, of 627 eV, are the defaults of the DFT code."]}, "run_times": {"this_property": ["r²SCAN single point (9 atoms, 375 k-points, spin-polarised): 53 s on 4 vCPUs (Intel Xeon).", "NumPy and SciPy, dipolar sum over the spin density: 6 s on 4 vCPUs (Intel Xeon).", "r²SCAN single point with force-theorem magnetic anisotropy, continued from the converged state, 2 runs (9 atoms, 375 k-points, spin-polarised): 7.7 min (3,000-point k-mesh for the non-self-consistent bands) and 18 min (10,125-point k-mesh for the non-self-consistent bands) on 4 vCPUs (Intel Xeon).", "Together these used 1.8 vCPU-hours."]}}